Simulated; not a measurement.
{"formula": "Ti6IrGe2", "space_group": "P-62m", "property": "orbital make-up of the electronic states", "method": {"name": "r²SCAN, with Löwdin's projections of the states", "program": "our DFT code", "known_error": "In our tests on 61 crystals, our DFT code and VASP agreed within 0.05 eV on a centre and 1 point on a share nine times in ten, but another choice of orbitals often changes a share by 10 to 60% of itself, and typically moves a centre by 0.1 eV, or by 0.3 for an early metal's d and 0.7 for a metal's p."}, "notes": ["Our DFT code projects the states on free atoms' orbitals, made orthogonal by Löwdin's method, and our own script averages over energy, so counts and shares are approximate.", "A shell's centre is the mean energy of the middle 80% of its filled states, over all its element's atoms, and its marks are the means around their 10% and 90% points. Its count includes its share of the bonds, so a formally empty shell has one too.", "Energies are from the Fermi level, and states are counted down to −12 eV, or −17 for Ti 3d, Ge 4s and Ge 4p. A shell may have gaps between its marks, so its centre is a mean and needn't be a level. Weight in a distant band can pull a mark far out, and the centre too.", "Densities of states are of both spins, and are converged to about 5%, except beside narrow peaks and in dips. Those at the Fermi level are averaged over about 0.1 eV, so beside a steep edge they take in its tail.", "The rest of the states lies in shells that aren't named, such as most elements' outer s, or in no orbital, as between the atoms. Most metals' empty p shells aren't projected on, so their neighbours' counts and shares take in part of that weight.", "These states are calculated without spin–orbit coupling, which would split Ir 5d.", "The remaining notes are on the crystal's structure and ground state.", "r²SCAN can give a metal moments that are too large, or that the real one lacks, and can choose the wrong order."], "values": {"filled_shells": {"Ti 3d": {"electrons_per_atom": 2.9, "centre_eV": -1.5, "lower_mark_eV": -4.2, "upper_mark_eV": -0.2}, "Ir 5d": {"electrons_per_atom": 7.9, "centre_eV": -3.64, "lower_mark_eV": -4.5, "upper_mark_eV": -2.2}, "Ge 4s": {"electrons_per_atom": 1.4, "centre_eV": -9.0, "lower_mark_eV": -10.1, "upper_mark_eV": -6.0}, "Ge 4p": {"electrons_per_atom": 3.2, "centre_eV": -2.99, "lower_mark_eV": -4.8, "upper_mark_eV": -1.2}}, "states_at_the_fermi_level_per_eV_per_atom": 0.57, "mean_states_per_eV_per_atom_in_ranges_from_the_fermi_level": {"−1.5 to 0 eV": 1.02, "−0.3 to 0 eV": 1.13, "0 to 0.3 eV": 0.49, "0 to 1.5 eV": 0.75}, "shares_at_the_fermi_level_percent": {"Ti 3d": 78, "Ge 4p": 5, "Ir 5d": 5, "the rest": 11}, "states_at_the_fermi_level_per_eV_per_atom_of_its_element": {"Ti 3d": 0.66, "Ir 5d": 0.27, "Ge 4s": 0.007, "Ge 4p": 0.14}}, "structure": {"cell": {"a": 7.221, "c": 3.266}, "sites": [["Ti", "3f", 0.4058, 0, 0], ["Ti", "3g", 0.7356, 0, 0.5], ["Ir", "1a", 0, 0, 0], ["Ge", "2d", "1/3", "2/3", 0.5]], "relaxed_in": "r²SCAN", "starting_structure": "a guess, made by putting other elements into a known structure and scaling its cell"}, "ground_state": {"method": "r²SCAN", "program": "our DFT code", "energy_above_hull_meV_per_atom": 67, "magnetic_order": "antiferromagnetic"}, "notes_on_the_results": {"notes": ["Within 1.5 eV of the Fermi level the density of states, per eV and atom and averaged over about 0.1 eV, is highest (1.38) at −0.65 eV. It stays above half of that from −1.18 to −0.03 eV. Within 1.5 eV of the Fermi level it is lowest (0.44) at the lower end of that range."]}, "run_times": {"this_property": ["Our DFT code, r²SCAN single point with density of states (18 atoms, 6×6×6 k-mesh, 1,210-point k-mesh for the density of states, spin-polarised): 2.8 min on 16 vCPUs (AMD EPYC)."]}}